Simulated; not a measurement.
{"title": "Ordered monolayers of R–SH (R = pentafluorophenyl) on bare Ni(111)", "method": "Plane-wave PAW DFT in VASP 6.6.1, at 0 K with no vibrations. rev-vdW-DF2 relaxed the structures, and r²SCAN+rVV10, optB88-vdW and BEEF-vdW are single points on those. The three vdW-DFs use VASP's recommended PAW datasets at 500 eV, and r²SCAN+rVV10 harder ones at 600 eV. The single points have real-space projectors, a dipole correction and on a metal a finer mesh of k-points than the relaxations. Smearing is Gaussian, of 0.15 eV on a metal and otherwise 0.03, and energies are extrapolated to none. At each density, rigid molecules with extended chains were packed from random starts, the learned potential PET-MAD-S with D3 relaxed and varied the best of those, and DFT relaxed the lowest few. The free molecule is the lowest of up to four conformers, with its chain extended. Further searches started with a ring lying flat on the face, and at each density also with an upright molecule beside it. That one had to stay bound to the face. The face is a ferromagnet, with collinear spins.", "known_errors": "This kind of calculation missed our marks against measured monolayers, each of which was compared at its measured density, or else at the one with the lowest energy per molecule. For 33 layers the change of work function was off by 0.5 to 0.6 eV (69 to 87%, by the functional), mostly too negative, which is about as poor as guessing one value. Only 8 of those were measured from a clean face, and there rev-vdW-DF2 was off by 0.4 eV (56%). The tilts of 22 were off by 23° (109%), mostly too large. The thicknesses of 13 were off by 18%, and the densities of 18 by 19%, both mostly too small. The energies are unchecked. A second, harder search of 55 random layers found a packing over 0.1 eV lower for 3 of them, by up to 0.3 eV (16%). It moved their changes of work function, which depend strongly on the packing, by about 0.14 eV (12%) on average, and by up to 1.6 eV. Finer k-points moved 16 layers' energies by at most 0.02 eV (0.3% on average). The layer is a perfect crystal with at most three molecules in its cell, on a flat face. So small a cell can space the heads unevenly, which overstates a layer's crowding. A real layer has disordered chains, domains and pinholes, and may rebuild the face, as thiolates do on Cu, Ag and Au by binding adatoms. The search started from the stated form of the head, with acidic protons free to move, so another form may be lower. No barrier to forming the layer, or to its falling apart, was calculated. The energies leave out the entropy that a gas loses on binding, and any solvent, so they don't by themselves say which density forms. ", "face": {"name": "bare Ni(111)", "made": "The slab was cut from the bulk crystal, with 4 atomic layers. The lowest 2 are held at the bulk's places. It keeps the lattice constants of r²SCAN+rVV10, and was relaxed again in each layer's own cell."}, "molecule": {"formula": "C₆HF₅S", "smiles": "Sc1c(F)c(F)c(F)c(F)c1F", "R": "pentafluorophenyl"}, "equation": "R–SH → RS* + ½ H₂", "notation": "* marks what is on the face, and a negative energy is downhill from the clean face and the gas. A tilt is from the face's normal, and the thickness runs from the clean face's highest atom to each molecule's highest, both other than H, and is averaged over the cell's molecules. The change of work function is that of the vacuum level over the face, against that under the slab. The change of moment is the whole cell's spin less the clean slab's, and is uncertain by about 0.2 μB, a third of a thiolate's.", "layers": [{"molecules_per_nm²": 3.85, "area_per_molecule_Å²": 26.0, "molecules_in_the_cell": 2, "k_points": "4×9, and 3×6 in r²SCAN+rVV10", "energy_of_the_equation_per_molecule_eV": {"rev-vdW-DF2": -1.86, "r²SCAN+rVV10": -2.18, "optB88-vdW": -1.98, "BEEF-vdW": -1.47}, "energy_per_area_in_rev-vdW-DF2_eV_per_nm²": -7.2, "change_of_work_function_eV": {"rev-vdW-DF2": -0.09, "r²SCAN+rVV10": 0.03, "optB88-vdW": -0.02, "BEEF-vdW": 0.16}, "change_of_moment_per_molecule_μB": {"rev-vdW-DF2": -0.4, "r²SCAN+rVV10": -0.6, "optB88-vdW": -0.4, "BEEF-vdW": -0.4}, "work_function_of_the_clean_slab_eV": {"rev-vdW-DF2": 5.37, "r²SCAN+rVV10": 5.01, "optB88-vdW": 5.38, "BEEF-vdW": 5.28}, "tilt_of_each_tail_degrees": [22, 8], "thickness_Å": 7.3, "each_molecule's_bonds_to_the_face_Å": ["S–Ni 2.16, S–Ni 2.17, S–Ni 2.19", "S–Ni 2.13, S–Ni 2.13, S–Ni 2.17"], "packings_relaxed_with_the_potential": 71, "DFT's_other_packings_above_it_eV_per_molecule": [0.0, 0.06]}, {"molecules_per_nm²": 3.21, "area_per_molecule_Å²": 31.2, "molecules_in_the_cell": 2, "k_points": "3×9, and 3×6 in r²SCAN+rVV10", "energy_of_the_equation_per_molecule_eV": {"rev-vdW-DF2": -1.95, "r²SCAN+rVV10": -2.24, "optB88-vdW": -2.07, "BEEF-vdW": -1.42}, "energy_per_area_in_rev-vdW-DF2_eV_per_nm²": -6.3, "change_of_work_function_eV": {"rev-vdW-DF2": -0.16, "r²SCAN+rVV10": -0.06, "optB88-vdW": -0.1, "BEEF-vdW": 0.04}, "change_of_moment_per_molecule_μB": {"rev-vdW-DF2": -0.7, "r²SCAN+rVV10": -0.6, "optB88-vdW": -0.7, "BEEF-vdW": -0.6}, "work_function_of_the_clean_slab_eV": {"rev-vdW-DF2": 5.36, "r²SCAN+rVV10": 5.01, "optB88-vdW": 5.38, "BEEF-vdW": 5.28}, "tilt_of_each_tail_degrees": [44, 44], "thickness_Å": 5.8, "each_molecule's_bonds_to_the_face_Å": ["S–Ni 2.16, S–Ni 2.18, S–Ni 2.35", "S–Ni 2.16, S–Ni 2.18, S–Ni 2.35"], "packings_relaxed_with_the_potential": 76, "DFT's_other_packings_above_it_eV_per_molecule": [0.01, 0.01, 0.15]}, {"molecules_per_nm²": 2.75, "area_per_molecule_Å²": 36.4, "molecules_in_the_cell": 2, "k_points": "5×5, and 4×4 in r²SCAN+rVV10", "energy_of_the_equation_per_molecule_eV": {"rev-vdW-DF2": -2.04, "r²SCAN+rVV10": -2.31, "optB88-vdW": -1.97, "BEEF-vdW": -1.08}, "energy_per_area_in_rev-vdW-DF2_eV_per_nm²": -5.6, "change_of_work_function_eV": {"rev-vdW-DF2": 0.07, "r²SCAN+rVV10": 0.24, "optB88-vdW": 0.14, "BEEF-vdW": 0.31}, "change_of_moment_per_molecule_μB": {"rev-vdW-DF2": -1.2, "r²SCAN+rVV10": -1.4, "optB88-vdW": -1.2, "BEEF-vdW": -1.1}, "work_function_of_the_clean_slab_eV": {"rev-vdW-DF2": 5.37, "r²SCAN+rVV10": 5.03, "optB88-vdW": 5.38, "BEEF-vdW": 5.28}, "tilt_of_each_tail_degrees": [87, 25], "thickness_Å": 5.0, "each_molecule's_bonds_to_the_face_Å": ["C–Ni 1.97, C–Ni 1.98, C–Ni 1.98, C–Ni 2.00, C–Ni 2.04, C–Ni 2.09, S–Ni 2.18, S–Ni 2.23", "S–Ni 2.15, S–Ni 2.17, S–Ni 2.26"], "packings_relaxed_with_the_potential": 50, "DFT's_other_packings_above_it_eV_per_molecule": [0.11, 0.13, 0.14], "doubts": ["Some of these results are doubtful; see the notes after them."], "notes_on_the_results": {"doubts": ["A ring has leant over, and binds the metal through its own carbons, so its values are unlike an upright layer's, which in BEEF-vdW is often the lower."]}}], "between_the_densities": {"molecules_per_nm²_with_the_lowest_energy_per_molecule": {"rev-vdW-DF2": 2.75, "r²SCAN+rVV10": 2.75, "optB88-vdW": 3.21, "BEEF-vdW": 3.85}, "one_density_is_within_0.05_eV_of_the_lowest_in_every_method": false, "energy_of_each_added_molecule_eV": {"from 2.75 to 3.21 per nm²": {"rev-vdW-DF2": -1.5, "r²SCAN+rVV10": -1.8, "optB88-vdW": -2.7, "BEEF-vdW": -3.5}, "from 3.21 to 3.85 per nm²": {"rev-vdW-DF2": -1.4, "r²SCAN+rVV10": -1.9, "optB88-vdW": -1.5, "BEEF-vdW": -1.7}}, "note": "An added molecule's energy is a small difference between two layers, which magnifies their errors several times."}, "structure_of_one_layer": {"molecules_per_nm²": 3.85, "cell_Å": [[1.225, 10.61, 0.0], [-4.901, 0.0, 0.0], [0.0, 0.0, 30.0]], "atoms_Å": ["Ni -1.23 7.78 1.00 held", "Ni 0.00 7.07 3.00 held", "Ni -3.67 6.36 5.02", "Ni -2.40 5.67 7.06", "Ni -2.45 9.90 1.00 held", "Ni -1.23 9.20 3.00 held", "Ni 0.00 8.48 5.02", "Ni -3.66 7.78 6.98", "Ni -3.68 7.78 1.00 held", "Ni -2.45 7.07 3.00 held", "Ni -1.22 6.36 5.05", "Ni -0.02 5.65 7.07", "Ni 0.00 9.90 1.00 held", "Ni -3.68 9.20 3.00 held", "Ni -2.44 8.48 5.02", "Ni -1.19 7.73 7.05", "Ni -2.45 1.41 1.00 held", "Ni -1.23 0.71 3.00 held", "Ni -3.69 10.59 5.04", "Ni -2.51 9.96 7.07", "Ni -3.68 3.54 1.00 held", "Ni -2.45 2.83 3.00 held", "Ni -1.23 2.12 5.01", "Ni -0.03 1.41 7.01", "Ni 0.00 1.41 1.00 held", "Ni -3.68 0.71 3.00 held", "Ni -1.23 10.60 5.02", "Ni -0.01 9.91 7.09", "Ni -1.23 3.54 1.00 held", "Ni 0.00 2.83 3.00 held", "Ni -3.69 2.12 5.03", "Ni -2.46 1.41 7.01", "Ni -2.45 5.66 1.00 held", "Ni -1.23 4.95 3.00 held", "Ni -0.00 4.24 5.02", "Ni -3.68 3.45 7.07", "Ni 0.00 5.66 1.00 held", "Ni -3.68 4.95 3.00 held", "Ni -2.46 4.24 5.02", "Ni -1.24 3.50 7.00", "S -1.31 9.17 8.67", "C -0.63 9.61 10.26", "C 0.38 8.84 10.84", "F 0.94 7.82 10.15", "C 0.85 9.09 12.13", "F 1.84 8.34 12.66", "C 0.28 10.13 12.88", "F 0.71 10.37 14.13", "C -0.75 10.90 12.33", "F -1.33 11.86 13.06", "C -1.18 10.64 11.03", "F -2.18 11.40 10.52", "S -3.62 4.90 8.63", "C -3.45 4.65 10.38", "C -4.32 3.80 11.06", "F -5.29 3.12 10.39", "C -4.23 3.63 12.44", "F -5.09 2.82 13.08", "C -3.26 4.33 13.16", "F -3.17 4.16 14.49", "C -2.38 5.18 12.50", "F -1.43 5.84 13.20", "C -2.48 5.34 11.12", "F -1.60 6.16 10.51"]}, "run_times": ["rev-vdW-DF2 relaxation of a molecule in VASP, with the learned potential PET-MAD-S choosing the steps (13 atoms): 239 s on 32 vCPUs (AMD EPYC).", "single points of a molecule in VASP, in rev-vdW-DF2, optB88-vdW, BEEF-vdW (13 atoms): 351 s on 32 vCPUs (AMD EPYC).", "single points of a molecule in VASP, in r²SCAN+rVV10 (13 atoms): 213 s on 32 vCPUs (AMD EPYC).", "rev-vdW-DF2 relaxation of a molecule in VASP, with the learned potential PET-MAD-S choosing the steps (2 atoms): 160 s on 8 vCPUs (AMD EPYC).", "single points of a molecule in VASP, in rev-vdW-DF2, optB88-vdW, BEEF-vdW (2 atoms): 206 s on 8 vCPUs (AMD EPYC).", "single points of a molecule in VASP, in r²SCAN+rVV10 (2 atoms): 183 s on 8 vCPUs (AMD EPYC).", "search over packings with the learned potential PET-MAD-S and D3, 5 runs (64 to 80 atoms): 291 to 504 s each on 32 vCPUs (AMD EPYC, Intel Xeon).", "rev-vdW-DF2 relaxation in VASP, with the learned potential PET-MAD-S choosing the steps, 10 runs (56 to 80 atoms): 2,092 to 12,925 s each on 32 vCPUs (AMD EPYC, Intel Xeon).", "rev-vdW-DF2 relaxation in VASP, with the learned potential PET-MAD-S choosing the steps, 10 runs (28 to 48 atoms): 1,515 to 18,207 s each on 16 vCPUs (AMD EPYC, Intel Xeon).", "single points in VASP, in rev-vdW-DF2, optB88-vdW, BEEF-vdW, with spin, 12 runs (28 to 80 atoms): 4,494 to 21,081 s each on 32 vCPUs (AMD EPYC, Intel Xeon).", "single points in VASP, in r²SCAN+rVV10, with spin, 5 runs (40 to 72 atoms): 9,755 to 24,026 s each on 32 vCPUs (AMD EPYC, Intel Xeon).", "search over packings with the learned potential PET-MAD-S and D3, 2 runs (40 atoms): 216 to 231 s each on 16 vCPUs (AMD EPYC).", "single points in VASP, with no result as it ran out of memory: 29,625 s on 32 vCPUs (AMD EPYC).", "single points in VASP, in r²SCAN+rVV10, with spin (80 atoms): 14,947 s on 60 vCPUs (AMD EPYC)."]}